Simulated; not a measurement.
{"property": "segregation of a dopant, solute or vacancy to a planar fault", "host": "SiC", "host_structure": "zinc-blende", "fault": "coherent twin boundary on (1 1 1)", "guest": "B on a site of Si, at a charge of −1", "series": ["Guests on sites of Si at the coherent twin boundary on (1 1 1) in zinc-blende SiC"], "definition": "A segregation energy is that of the cell with the guest at a site, less that with it at the reference, 8.5 Å from the fault's middle. A negative one means that the fault binds the guest. The twin is a rotated one, which keeps the crystal's polarity. The cell has a uniform background of opposite charge, and no free carriers. The record is for this charge alone, which needn't be the stable one. The fault is polar: in r²SCAN an electron's potential energy steps by +0.128 eV across it, as the height rises towards the cation face. So a negative guest lies 0.128 eV higher anywhere above the fault, until free carriers screen the step. Its energies are shifted to count from the crystal on the other side, with the repeated cell's own field taken out. Every method takes r²SCAN's step, so they agree more than they otherwise would.", "method": "r²SCAN, with plane waves and PAW, in a fixed periodic cell of 336 sites, in which the faults lie 18 Å apart and the guest 10.7 Å from its images. The learned potential PET-MAD, which knows no charge, relaxed 24 starts, with the guest or its neighbours pushed off each site. r²SCAN relaxed every atom, from each ideal site, shaken and without symmetry. The plane waves faded out smoothly about a cutoff of 390 eV, with Gaussian smearing of 0.01 eV, and energies are taken to zero width. The k-mesh was 2×2×1, shifted off Γ. The DFT code's search for lower electronic states ran on each final structure, and included magnetic ones. HSE06 and PBEsol repeated the main sites as single points on r²SCAN's structures, at 390 and 390 eV. The structures were scaled by 1.000 for PBEsol, which brings the pure host to that functional's own volume. There is no spin–orbit coupling, and no vibration or temperature. Neighbours are listed out to 2.30 Å, or to 1.22 times the nearest one's distance if that is more.", "known_errors": "No segregation energy has been checked against a measurement. Wider or longer cells moved ten guests' energies by 0.003 eV (3%) on average, and at most by 0.019. A search with about three times the starts, and harder shakes, changed one of 32 cases drawn at random by over 0.01 eV: an interstitial H, by 0.08. None of those guests had a lone pair.", "segregation_energy_on_the_site_nearest_the_fault's_middle_eV": {"r2SCAN": 0.022, "HSE06": 0.018, "PBEsol": 0.018}, "agreement": "The methods agree on the sign. They span 0.004, or 21% of their mean size.", "lowest_site_near_the_fault": {"height_ang": -3.47, "segregation_energy_eV": {"r2SCAN": 0.002, "HSE06": 0.0, "PBEsol": 0.002}}, "sites": [{"height_ang": -0.95, "segregation_energy_eV": {"r2SCAN": 0.022, "HSE06": 0.018, "PBEsol": 0.018}, "r2SCAN": {"without_the_guest": {"stacking": "hexagonal", "neighbours_ang": "3 C at 1.888, 1 C at 1.893", "bader_charge_e": 2.88}, "neighbours_ang": "3 C at 1.768, 1 C at 1.780", "move_off_the_site_ang": 0.0, "bader_charge_e": 1.73, "gap_on_a_mesh_that_misses_the_band_edges_eV": 1.79}}, {"height_ang": 1.57, "segregation_energy_eV": {"r2SCAN": 0.119, "HSE06": 0.118, "PBEsol": 0.11}, "r2SCAN": {"without_the_guest": {"stacking": "cubic", "neighbours_ang": "4 C at 1.885", "bader_charge_e": 2.9}, "neighbours_ang": "1 C at 1.760, 3 C at 1.767", "move_off_the_site_ang": 0.01, "bader_charge_e": 1.75, "gap_on_a_mesh_that_misses_the_band_edges_eV": 1.78}}, {"height_ang": -3.47, "segregation_energy_eV": {"r2SCAN": 0.002, "HSE06": 0.0, "PBEsol": 0.002}, "r2SCAN": {"without_the_guest": {"stacking": "cubic", "neighbours_ang": "4 C at 1.886", "bader_charge_e": 2.89}, "neighbours_ang": "4 C at 1.768", "move_off_the_site_ang": 0.0, "bader_charge_e": 1.74, "gap_on_a_mesh_that_misses_the_band_edges_eV": 1.78}}, {"height_ang": 4.09, "segregation_energy_eV": {"r2SCAN": 0.124}, "r2SCAN": {"without_the_guest": {"stacking": "cubic", "neighbours_ang": "4 C at 1.886", "bader_charge_e": 2.89}, "neighbours_ang": "4 C at 1.768", "move_off_the_site_ang": 0.0, "bader_charge_e": 1.74, "gap_on_a_mesh_that_misses_the_band_edges_eV": 1.75}}, {"height_ang": 6.6, "segregation_energy_eV": {"r2SCAN": 0.127}, "r2SCAN": {"without_the_guest": {"stacking": "cubic", "neighbours_ang": "4 C at 1.886", "bader_charge_e": 2.89}, "neighbours_ang": "4 C at 1.768", "move_off_the_site_ang": 0.0, "bader_charge_e": 1.74, "gap_on_a_mesh_that_misses_the_band_edges_eV": 1.72}}, {"height_ang": -8.5, "role": "the reference", "stands_at_eV": 0.0, "r2SCAN": {"without_the_guest": {"stacking": "cubic", "neighbours_ang": "4 C at 1.886", "bader_charge_e": 2.89}, "neighbours_ang": "4 C at 1.768", "move_off_the_site_ang": 0.0, "bader_charge_e": 1.74, "gap_on_a_mesh_that_misses_the_band_edges_eV": 1.72}}], "clean_fault_r2SCAN": {"energy_mJ_per_m2": -2.4, "expansion_along_the_normal_ang": 0.007, "volume_for_each_site_ang3": 10.34}, "perfect_crystal_r2SCAN": {"space_group": "F-43m (216)", "unstrained_cell_to_which_the_indices_refer": {"a_ang": 4.356, "b_ang": 4.356, "c_ang": 4.356, "alpha": 90.0, "beta": 90.0, "gamma": 90.0}, "bulk_modulus_at_fixed_shape_and_sites_GPa": 227, "unstrained_gap_eV": 1.72}, "structures_r2SCAN": {"about": "The atoms are those nearest the guest, in Å from it, with z along the fault's normal.", "cell_ang": [[9.241, -5.336, 0.0], [0.0, 10.671, 0.0], [0.0, 0.0, 35.227]], "at_a_height_of_-0.95_ang": ["B 0.000 0.000 0.000", "C 1.445 0.834 -0.586", "C 0.000 -1.668 -0.586", "C -1.445 0.834 -0.586", "C 0.000 0.000 1.780", "Si 1.519 0.877 -2.464", "Si 0.000 -1.754 -2.464", "Si -1.519 0.877 -2.464", "Si 1.512 0.873 2.474", "Si 0.000 -1.746 2.474", "Si -1.512 0.873 2.474", "Si 1.517 2.627 0.000", "Si 3.033 0.000 0.000", "Si -1.516 -2.627 0.000", "Si 1.516 -2.627 0.000", "Si -3.033 0.000 0.000", "Si -1.517 2.627 0.000"], "at_the_reference": ["B 0.000 0.000 0.000", "C 1.445 0.834 -0.586", "C 0.000 -1.668 -0.586", "C -1.445 0.834 -0.586", "C 0.000 0.000 1.769", "Si 1.519 0.877 -2.464", "Si -1.512 -0.873 2.469", "Si 1.512 -0.873 2.469", "Si 0.000 -1.754 -2.464", "Si 0.000 1.745 2.469", "Si -1.519 0.877 -2.464", "Si 1.520 2.625 -0.004", "Si 3.033 0.004 -0.004", "Si -1.513 -2.629 -0.004", "Si 1.513 -2.629 -0.004", "Si -3.033 0.004 -0.004", "Si -1.520 2.625 -0.004"]}, "run_times": ["r²SCAN relaxation of the perfect crystal, in the DFT code (2 atoms): 8 s on 8 vCPUs (AMD EPYC).", "r²SCAN relaxation of a fault, with single points of it and of the perfect crystal, in the DFT code, 2 runs (28 to 56 atoms): 40 to 128 s each on 16 vCPUs (AMD EPYC).", "a search of a guest's sites and forms on the learned potential PET-MAD (336 atoms): 204 s on 16 vCPUs (AMD EPYC).", "r²SCAN runs of the wide cell without a guest, in the DFT code, 2 runs (336 atoms): 14 to 84 s each on 16 vCPUs (AMD EPYC).", "r²SCAN relaxation and single point of a guest at one site, in the DFT code, 6 runs (336 atoms): 258 to 677 s each on 16 vCPUs (AMD EPYC, Intel Xeon).", "HSE06 single points on r²SCAN's structures, in the DFT code (336 atoms): 66 s on one H100.", "PBEsol search for the perfect crystal's volume, in the DFT code (2 atoms): 3 s on 8 vCPUs (AMD EPYC).", "PBEsol single points on r²SCAN's structures, in the DFT code, 4 runs (336 atoms): 140 to 256 s each on 16 vCPUs (AMD EPYC 9755, Intel Xeon 6975P-C)."]}